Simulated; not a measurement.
{"material": "Fm-3m Cu(110) on F-43m BeSe(110)", "family": "metals on semiconductors and insulators", "design": {"substrate": "BeSe", "film": "Cu", "fit": 1}, "method": "One abrupt interface between two stoichiometric slabs in vacuum, at 0 K, with the film strained to the substrate. Indices are on the axes of each space group's standard setting. Each crystal was relaxed beforehand in r²SCAN+rVV10 in VASP. The learned potential PET-MAD ranked its faces and endings, and with D3 chose the arrangement, and but for magnetic metals and some other magnets set the film's thinning and inner displacements and each slab's far face, which DFT holds as they are. r²SCAN+rVV10 in our DFT code (PAW, 480 eV, dipole correction) relaxed up to 6 Å on each side of the interface, and the same atoms of each slab alone, for up to three pairs of endings. The values are those of the pair with the highest work of separation less the cost of its two cuts, which is the potential's less what the bare slabs gain in DFT. Band edges are those of the unstrained bulk crystals in HSE06, plus any spin–orbit shift from r²SCAN in VASP, lined up by the atoms' potentials in each slab's middle, and followed to the interface along any field there.", "check_against_measurements": {"summary": "The barriers were compared with published measurements on 249 pairs, whatever face was measured and with a pair's two barriers related by its measured gap, and were 0.45 eV off for electrons and 0.53 for holes (root mean square), with the largest misses on wide gaps. Their differences between two substrates under one metal beat predicting none, though for electrons only narrowly without the gaps of over 5 eV, but those between two metals on one substrate didn't: they were 0.44 eV off against 0.38, though 70% of those measured at 0.2 eV or more had the right sign. The works were compared with those of 62 pairs, mostly from liquid drops on ceramics or glass and then raised by 28% (the median by which the solid metals' calculated surface energies exceed their liquids' measured surface tensions), and were 0.76 J/m² too high on average, most of all on nitrides, SiC and diamond, and their differences were worse than predicting none (1.04 against 0.54 J/m²). The dipole is unchecked. Where two metals' barriers were calculated to differ by 0.65 eV or more, the measured difference was typically a third of that, so a ranking of metals is the calculation's, and may not hold in real contacts. The 25 electron barriers that were calculated at 0.6 eV or less, with 1.5 eV or more for holes, were 0.5 eV too low on average. About a fifth of the library was added after this comparison: most of its magnets, ordered alloys and semimetals, every crystal of over 24 atoms, and those with Pr, Nd or a noble gas. Eleven electron barriers with those metals, seven of them Cr's, were then 0.77 eV off, or 0.43 without Cr on BN, which was 2.2 eV too low. Three more were stopped unfinished.", "properties": {"electron barrier": {"bar": "missed, with an error in a change of substrate of 0.63 eV, against a bar of 0.40 and 1.31 for predicting no change", "least_change_taken_as_resolved": "0.65 eV"}, "hole barrier": {"bar": "missed, with an error in a change of substrate of 0.80 eV, against a bar of 0.40 and 1.71 for predicting no change", "least_change_taken_as_resolved": "0.8 eV"}}, "failed": {"a barrier's change between two metals on one substrate": "an error of 0.44 eV, against a bar of 0.40 and 0.38 for predicting no change", "work of separation": "an error in a change of 1.04 J/m², against a bar of 0.45 and 0.54 for predicting no change"}}, "known_limit": "Against measurements of liquid metals on crystals with a gap, this method's works of separation did worse than predicting no change. They are those of ideal, clean faces, and can be many times the measured ones, above all on diamond, SiC and nitrides. Our DFT code often warns that a k-mesh, which is shifted off Γ, lacks the crystal's symmetry. For 107 bulk crystals with that warning, the HSE06 gaps were within 0.1 eV of VASP's. Its effect on the slabs is untested.", "warnings": ["Nothing tests how far the two crystals would react in time, or whether this interface could be grown. Other faces, endings or oxygen contents can give very different values."], "substrate": {"formula": "BeSe", "space_group": "F-43m", "lattice_lengths_A": [5.156, 5.156, 5.156], "face": "(110)", "cells_in_the_ending": 1, "outer_planes_before_relaxing": "BeSe, BeSe at 1.8 Å", "on_the_relaxed_bare_face": "each element's outermost atom lies at a depth of 0.0 Å for Se and 0.5 Å for Be", "hse06_gap_eV": 3.34, "r2scan_rvv10_gap_without_spin_orbit_coupling_eV": 3.06, "spin_orbit_coupling_included": true, "bare_ionisation_energy_eV": 6.39, "bare_electron_affinity_eV": 3.05}, "film": {"formula": "Cu", "space_group": "Fm-3m", "lattice_lengths_A": [3.569, 3.569, 3.569], "face": "(110)", "cells_in_the_ending": 1, "outer_planes_before_relaxing": "Cu, Cu at 1.3 Å, Cu at 2.5 Å", "note": "The lattice lengths are the unstrained crystal's, and the bare levels the strained film's.", "bare_work_function_eV": 4.46}, "fit": "2 cells of Cu(110) on 1 of BeSe(110), with [001] along [1-10], in 18.8 Å² and 40 atoms; the film is strained by +2.1% and +2.1% in the plane and −1.2% along its normal", "values": {"electron_barrier_eV": 1.55, "hole_barrier_eV": 1.78, "work_of_separation_J_per_m2": 1.14, "shortest_distance_across_A": 2.37, "interface_dipole_eV": -0.14}, "standard_errors": {}, "definitions": {"electron_barrier_eV": "The substrate's conduction edge less the Fermi level.", "hole_barrier_eV": "The Fermi level less the substrate's valence edge.", "work_of_separation_J_per_m2": "The energy to part the interface into two relaxed slabs, with the film still strained.", "shortest_distance_across_A": "The shortest distance between an atom of the substrate and one of the film.", "interface_dipole_eV": "How far joining raises the film's levels against the substrate's, from where a common vacuum level puts them."}, "search": ["the learned potential PET-MAD, with D3's dispersion, relaxed 32 placings, and has a work of separation of 1.32 J/m² for this one", "BeSe ends, before relaxing and in one cell of its face, in BeSe, BeSe at 1.8 Å"], "other_endings": [], "bonding": "shortest distance across 2.37 Å (Cu–Se, the film's atom first); contacts within 1.17 times their covalent radii and 0.7 Å of both atoms' shortest: Cu–Se 10.6 per nm² at 2.37–2.39 Å, Cu–Be 10.6 per nm² at 2.51–2.52 Å", "structure": {"cell_A": [[3.645, 0.0, 0.0], [0.0, 5.156, 0.0], [0.0, 0.0, 43.2]], "symbols": "Be Se Be Se Be Se Be Se Be Se Be Se Be Se Be Se Be Se Be Se Cu Cu Cu Cu Cu Cu Cu Cu Cu Cu Cu Cu Cu Cu Cu Cu Cu Cu Cu Cu", "substrate_atoms": 20, "positions_from_the_learned_potential_A": [[1.82, 2.21, 7.54], [0.0, 1.21, 6.99], [0.0, 0.01, 8.87], [1.82, 3.87, 8.93], [1.82, 2.57, 10.76], [0.0, 1.28, 10.74], [0.0, 0.0, 12.56], [1.82, 3.87, 12.56], [1.82, 2.58, 14.38], [0.0, 1.29, 14.38], [0.0, 0.0, 16.2], [1.82, 3.87, 16.2], [1.82, 2.58, 18.03], [0.0, 1.29, 18.03], [3.64, 0.01, 19.84], [1.82, 3.88, 19.82], [1.82, 2.54, 21.54], [0.0, 1.3, 21.71], [0.0, 0.01, 23.54], [1.83, 3.87, 23.33], [3.64, 1.19, 36.21], [1.82, 5.06, 35.12], [3.64, 1.2, 33.82], [1.82, 5.07, 32.61], [3.64, 1.2, 31.38], [1.82, 5.07, 30.15], [3.64, 1.2, 28.92], [1.82, 5.07, 27.71], [3.64, 1.21, 26.4], [1.81, 0.01, 25.3], [3.64, 3.77, 36.21], [1.82, 2.48, 35.12], [3.64, 3.78, 33.82], [1.82, 2.49, 32.61], [3.64, 3.78, 31.38], [1.82, 2.49, 30.14], [3.64, 3.77, 28.93], [1.82, 2.48, 27.67], [3.64, 3.8, 26.48], [1.81, 2.48, 25.25]], "relaxed_positions_A": [[1.82, 2.21, 7.54], [0.0, 1.21, 6.99], [0.0, 0.01, 8.87], [1.82, 3.87, 8.93], [1.82, 2.57, 10.76], [0.0, 1.28, 10.74], [0.0, 0.0, 12.56], [1.82, 3.87, 12.56], [1.82, 2.58, 14.38], [0.0, 1.29, 14.38], [0.0, 0.0, 16.2], [1.82, 3.87, 16.2], [1.82, 2.58, 18.03], [0.0, 1.29, 18.03], [3.65, 0.0, 19.86], [1.82, 3.87, 19.82], [1.82, 2.53, 21.56], [-0.0, 1.28, 21.71], [-0.0, 0.01, 23.6], [1.82, 3.86, 23.34], [3.64, 1.2, 36.27], [1.82, 5.07, 35.17], [3.64, 1.21, 33.88], [1.82, 5.07, 32.66], [3.64, 1.21, 31.44], [1.82, 5.07, 30.19], [3.64, 1.22, 28.95], [1.82, 5.09, 27.75], [3.64, 1.23, 26.41], [1.82, 0.02, 25.33], [3.64, 3.78, 36.27], [1.82, 2.49, 35.17], [3.64, 3.79, 33.88], [1.82, 2.5, 32.66], [3.64, 3.78, 31.44], [1.82, 2.5, 30.19], [3.64, 3.78, 28.97], [1.82, 2.51, 27.71], [3.64, 3.82, 26.49], [1.82, 2.51, 25.29]], "largest_force_eV_per_A": 0.009}, "run_times": ["structure search with the learned potential PET-MAD and D3 (40 atoms): 111 s on 16 vCPUs (AMD EPYC).", "r²SCAN+rVV10 potentials and edges of a bulk crystal in our DFT code (2 atoms): 5 s on 16 vCPUs (Intel Xeon).", "HSE06 band edges of a bulk crystal in our DFT code (2 atoms): 9 s on 16 vCPUs (AMD EPYC).", "r²SCAN+rVV10 relaxation of a slab in our DFT code, 3 runs (20 to 40 atoms): 23 to 136 s each on 16 vCPUs (AMD EPYC, Intel Xeon).", "r²SCAN+rVV10 single point of a slab in our DFT code, 3 runs (20 to 40 atoms): 23 to 59 s each on 16 vCPUs (AMD EPYC, Intel Xeon)."]}